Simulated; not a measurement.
{"property": "segregation of a dopant, solute or vacancy to a planar fault", "host": "Ge", "host_structure": "diamond-cubic", "fault": "extrinsic stacking fault on (1 1 1)", "guest": "Hf on a site of Ge, neutral", "series": ["Guests on sites of Ge at the extrinsic stacking fault on (1 1 1) in diamond-cubic Ge"], "definition": "A segregation energy is that of the cell with the guest at a site, less that with it at the reference, 11.1 Å from the fault's middle. A negative one means that the fault binds the guest. The record is for this charge alone, which needn't be the stable one.", "method": "r²SCAN in VASP 6.6.1, with plane waves and PAW, in a fixed periodic cell of 168 sites, in which the faults lie 23 Å apart and the guest 13.9 Å from its images. The learned potential PET-MAD, which knows no charge, relaxed 24 starts, with the guest or its neighbours pushed off each site. r²SCAN relaxed every atom, from each ideal site, shaken and without symmetry. It took the PAW files Ge and Hf_sv_GW, and our own optimiser moved the atoms. Any Bader charges are critic2's, on VASP's grid, and any moments are within the PAW spheres. The plane waves had a cutoff of 390 eV, with Gaussian smearing of 0.01 eV, and energies are taken to zero width. The k-mesh was 2×2×1, shifted off Γ. Each final structure was run with and without spin, unless it had closed shells and a gap of over 0.4 eV, and the lower state kept. HSE06 and PBEsol repeated the main sites as single points on r²SCAN's structures, at 390 and 390 eV. The structures were scaled by 1.004 for PBEsol, which brings the pure host to that functional's own volume. HSE06 began from r²SCAN's spin, at the one k-point (¼, ¼, ¼) and with a coarser grid for the orbitals, and its energies add r²SCAN's change from those to its own mesh and grid. There is no spin–orbit coupling, and no vibration or temperature. Neighbours are listed out to 3.00 Å, or to 1.22 times the nearest one's distance if that is more. The clean fault's and the perfect crystal's values are from smaller cells, with their own meshes and cutoffs.", "known_errors": "No segregation energy has been checked against a measurement. Wider or longer cells moved ten guests' energies by 0.003 eV (3%) on average, and at most by 0.019. A search with about three times the starts, and harder shakes, changed one of 32 cases drawn at random by over 0.01 eV: an interstitial H, by 0.08. None of those guests had a lone pair. Any checks and tests that are quoted were made in another program, our DFT code, on like cells. On 33 cases in semiconductors, the two programs' segregation energies differed on average by 0.005 eV (2%) in r²SCAN and 0.004 (2%) in HSE06, and at most by 0.04 of 1.5 eV.", "segregation_energy_on_the_site_nearest_the_fault's_middle_eV": {"r2SCAN": -0.097, "HSE06": -0.085, "PBEsol": -0.107}, "agreement": "The methods agree on the sign. They span 0.022, or 23% of their mean size.", "lowest_site_near_the_fault": {"height_ang": -4.53, "segregation_energy_eV": {"r2SCAN": -0.142, "HSE06": -0.128, "PBEsol": -0.16}}, "sites": [{"height_ang": -1.23, "segregation_energy_eV": {"r2SCAN": -0.097, "HSE06": -0.085, "PBEsol": -0.107}, "r2SCAN": {"without_the_guest": {"stacking": "cubic", "neighbours_ang": "4 Ge at 2.459"}, "neighbours_ang": "3 Ge at 2.604, 1 Ge at 2.614", "move_off_the_site_ang": 0.08, "bader_charge_e": 1.5, "gap_on_a_mesh_that_misses_the_band_edges_eV": 0.83}}, {"height_ang": -2.05, "segregation_energy_eV": {"r2SCAN": -0.133, "HSE06": -0.116, "PBEsol": -0.148}, "r2SCAN": {"without_the_guest": {"stacking": "hexagonal", "neighbours_ang": "3 Ge at 2.460, 1 Ge at 2.480"}, "neighbours_ang": "1 Ge at 2.593, 3 Ge at 2.607", "move_off_the_site_ang": 0.03, "bader_charge_e": 1.5, "gap_on_a_mesh_that_misses_the_band_edges_eV": 0.87}}, {"height_ang": -4.53, "segregation_energy_eV": {"r2SCAN": -0.142, "HSE06": -0.128, "PBEsol": -0.16}, "r2SCAN": {"without_the_guest": {"stacking": "hexagonal", "neighbours_ang": "3 Ge at 2.460, 1 Ge at 2.480"}, "neighbours_ang": "1 Ge at 2.592, 3 Ge at 2.607", "move_off_the_site_ang": 0.03, "bader_charge_e": 1.5, "gap_on_a_mesh_that_misses_the_band_edges_eV": 0.88}}, {"height_ang": -5.35, "segregation_energy_eV": {"r2SCAN": -0.086}, "r2SCAN": {"without_the_guest": {"stacking": "cubic", "neighbours_ang": "4 Ge at 2.460"}, "neighbours_ang": "3 Ge at 2.604, 1 Ge at 2.620", "move_off_the_site_ang": 0.07, "bader_charge_e": 1.5, "gap_on_a_mesh_that_misses_the_band_edges_eV": 0.79}}, {"height_ang": -8.63, "segregation_energy_eV": {"r2SCAN": 0.0}, "r2SCAN": {"without_the_guest": {"stacking": "cubic", "neighbours_ang": "4 Ge at 2.460"}, "neighbours_ang": "3 Ge at 2.603, 1 Ge at 2.608", "move_off_the_site_ang": 0.01, "bader_charge_e": 1.5, "gap_on_a_mesh_that_misses_the_band_edges_eV": 0.81}}, {"height_ang": -11.09, "role": "the reference", "stands_at_eV": 0.0, "r2SCAN": {"without_the_guest": {"stacking": "cubic", "neighbours_ang": "4 Ge at 2.460"}, "neighbours_ang": "4 Ge at 2.604", "move_off_the_site_ang": 0.0, "bader_charge_e": 1.5, "gap_on_a_mesh_that_misses_the_band_edges_eV": 0.81}}], "change_in_the_fault's_energy_for_each_percent_of_those_sites_mJ_per_m2": {"about": "It's an estimate for dilute guests spread at random, with no segregation. One part sums the energies on the 8 atomic planes of Ge nearest the fault, and is uncertain by about 0.5, from the reference alone. The other is from the clean intrinsic fault's energies in our DFT code under biaxial strains of ±2%, as each per cent changes the lattice by +0.206%, taken as alike along all axes.", "r2SCAN": -8.5, "its_parts": {"from_the_sites": -10.5, "from_the_lattice": 2.0}}, "relaxation_volume_at_the_reference_from_the_cell's_pressure_r2SCAN_ang3": 14.2, "clean_fault_r2SCAN": {"energy_mJ_per_m2": 71.8, "expansion_along_the_normal_ang": 0.043, "volume_for_each_site_ang3": 22.95}, "perfect_crystal_r2SCAN": {"space_group": "Fd-3m (227)", "unstrained_cell_to_which_the_indices_refer": {"a_ang": 5.68, "b_ang": 5.68, "c_ang": 5.68, "alpha": 90.0, "beta": 90.0, "gamma": 90.0}, "bulk_modulus_at_fixed_shape_and_sites_GPa": 73, "unstrained_gap_on_its_own_denser_mesh_eV": 0.37}, "structures_r2SCAN": {"about": "The atoms are those nearest the guest, in Å from it, with z along the fault's normal.", "cell_ang": [[12.049, -6.957, 0.0], [0.0, 13.913, 0.0], [0.0, 0.0, 22.998]], "at_a_height_of_-1.23_ang": ["Hf 0.000 0.000 0.000", "Ge 2.148 -1.239 -0.793", "Ge -2.148 -1.241 -0.793", "Ge 0.001 2.480 -0.794", "Ge 0.001 0.000 2.614", "Ge 0.001 -0.001 -4.013", "Ge -2.043 -1.180 -3.254", "Ge 0.001 2.361 -3.255", "Ge 2.046 -1.181 -3.254", "Ge -4.069 -0.005 0.076", "Ge 2.031 3.527 0.076", "Ge 4.070 -0.005 0.076", "Ge -2.039 -3.522 0.077", "Ge 2.041 -3.522 0.076", "Ge -2.029 3.528 0.076", "Ge -2.018 1.166 3.386", "Ge 2.019 1.166 3.385", "Ge 0.001 -2.331 3.386"], "at_the_reference": ["Hf 0.000 0.000 0.000", "Ge 0.002 -2.453 -0.872", "Ge -2.124 1.227 -0.872", "Ge 2.125 1.226 -0.871", "Ge 0.001 0.000 2.607", "Ge -2.024 -3.518 -0.002", "Ge -4.059 0.006 -0.002", "Ge 2.036 3.513 -0.002", "Ge -2.035 3.514 -0.002", "Ge 4.062 0.006 -0.002", "Ge 2.026 -3.520 -0.002", "Ge -2.026 -1.170 3.325", "Ge 2.030 -1.170 3.325", "Ge 0.002 2.343 3.324", "Ge -2.036 1.177 -3.318", "Ge 2.039 1.177 -3.318", "Ge 0.001 -2.353 -3.318"]}, "run_times": ["r²SCAN relaxation of the perfect crystal, in VASP (2 atoms): 169 s on 16 vCPUs (AMD EPYC).", "r²SCAN relaxation of a fault, with single points of it and of the perfect crystal, in VASP (14 atoms): 325 s on 32 vCPUs (AMD EPYC).", "a search of a guest's sites and forms on the learned potential PET-MAD (168 atoms): 88 s on 16 vCPUs (Intel Xeon).", "r²SCAN runs of the wide cell without a guest, in VASP, 2 runs (168 atoms): 540 to 1,621 s each on 32 vCPUs (AMD EPYC).", "r²SCAN relaxation and single point of a guest at one site, in VASP, 6 runs (168 atoms): 1,356 to 2,296 s each on 32 vCPUs (AMD EPYC).", "HSE06 single points on r²SCAN's structures, in VASP, 4 runs (168 atoms): 2,519 to 3,183 s each on 32 vCPUs (AMD EPYC).", "PBEsol search for the perfect crystal's volume, in VASP (2 atoms): 15 s on 16 vCPUs (AMD EPYC).", "PBEsol single points on r²SCAN's structures, in VASP, 4 runs (168 atoms): 206 to 400 s each on 32 vCPUs (AMD EPYC)."]}